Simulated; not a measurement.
{"property": "nucleation of a metal on a surface: a small cluster, flat against heaped", "metal": "Zn", "atoms": 2, "substrate": "Ta(110)", "series": ["Zn clusters on Ta(110), by the number of atoms", "Clusters of 2 atoms on Ta(110), by the metal", "Clusters of 2 Zn atoms, by the substrate"], "slab": "The slab was cut from the bulk crystal, and its lowest 48 atoms are held. Its cell has 96 atoms.", "method": "Plane-wave PAW DFT, with a dipole correction, a 3×3 k-mesh and 0.15 eV of Gaussian smearing, from which the energies are extrapolated to none. r²SCAN+rVV10 (cutoff 450 eV) chose the structures. RPBE (420 eV) and PBEsol (420 eV) relaxed those again wherever they give a value, with no wider search. Each of these has its own lattice constant. In the DFT code each final energy had a search for lower electronic states with collinear spins, which doesn't try every magnetic order. There is no spin–orbit, zero-point or thermal term, and no vibrations were calculated. The free atom is in each method's lowest state, which needn't be the real atom's.", "search": "The learned potentials PET-MAD-S v1.6.0 and PET-OMat-S v1.0.0 (with D3) relaxed 200 random, grown and altered starts, and any that split or came within 4.3 Å of its periodic image was dropped. r²SCAN+rVV10 at 450 eV on a 2×2 k-mesh shifted off Γ began to relax 7 of their low structures, and went on with 5, of which 4 had the full settings. A potential also chose some of the relaxations' steps, but every structure here ends on DFT's own forces (at most 0.06 eV/Å, or 0.08 in the other relaxed methods).", "definitions": "A cluster is heaped if an atom sits on top of others, or stands over 1.2 Å above one and clearly further from the slab, so an upright one counts. Any other is called flat, and can be tilted, puckered or even three-dimensional. Either may be a saddle. One under which a bond of the slab has parted counts apart, as reacted. Reactions, alloying and defects weren't searched for. But for their difference, the energies are of the lower of flat and heaped, and a positive binding is a gain.", "known_errors": "This method missed our own marks against measurements. In r²SCAN+rVV10, dimers' binding on metals had a median error of 47% (0.09 eV; always guessing the measured median gives 34%), too strong in 6 of 14, with the right sign in 10 of 11 changes over 0.1 eV. Lone atoms' binding, nearly all on metals, had a median error of 26% (0.53 eV; always guessing the measured median gives 15%), too strong in 21 of 26, with the right sign in 48 of 62 changes over 0.1 eV. Whether the flat cluster of six is the lower gave the observed wetting in 50 of 59 pairs, and wrongly said 'wets' in 9 and 'does not wet' in 0, while guessing that metals alone are wetted gets 50. No nitride, silica or passivated face was among these. A search of twice the effort from another seed, on 25 random pairs of this sort, ended over 0.1 eV lower for 8 of 129 structures and as much higher for 1 (by at most 1.2 eV, or 11% of that one's binding against free atoms). It found 6 forms that the first hadn't, and missed 3. With a denser mesh (and a metal one layer thicker) or a wider sheet, the binding per atom of 12 clusters of four against free atoms moved by at most 0.09 eV (2%). Heaped less flat moved by at most 0.11 eV (10% of its mean size), but for one case whose new search missed the lowest heap, by 2.0 eV.", "energies_eV": {"heaped less flat, for the whole cluster (positive if flat is lower)": {"r²SCAN+rVV10": 1.38, "RPBE": 0.83, "PBEsol": 1.29}, "binding per atom, against lone adatoms": {"r²SCAN+rVV10": 0.04, "RPBE": -0.01, "PBEsol": 0.05}, "binding of the last atom, against a lone adatom": {"r²SCAN+rVV10": 0.07, "RPBE": -0.03, "PBEsol": 0.1}, "energy per atom over the bulk metal": {"r²SCAN+rVV10": -0.32, "RPBE": -0.43, "PBEsol": -0.26}, "binding per atom, against free atoms": {"r²SCAN+rVV10": 2.01, "RPBE": 1.17, "PBEsol": 1.85}}, "agreement_on_the_sign": {"heaped less flat, for the whole cluster (positive if flat is lower)": "all 3 methods agree", "binding per atom, against lone adatoms": "too close to tell, as a value is within 0.04 eV of zero"}, "structures_in_r²SCAN+rVV10": {"surface_cell_ang": [[11.41, -8.07], [7.61, 10.76]], "flat": {"shape": "a line", "raised_atoms": 0, "distances_between_neighbours_ang": [2.76], "each_atom's_nearest_in_the_slab_ang": ["Ta 2.63, Ta 2.64, Ta 2.97", "Ta 2.64, Ta 2.64, Ta 2.93"], "heights_over_the_clean_slab's_highest_atom_but_H_ang": [1.97, 1.97], "largest_move_of_a_slab_atom_but_H_ang": 0.15, "bader_charge_e": -0.53, "atoms'_Hirshfeld_moments_muB": [0.0, 0.0], "moment_of_the_cell_muB": 0.0, "work_function_eV": 4.73, "binding_within_the_cluster_lifted_off_and_frozen_eV": 0.06, "binding_of_that_frozen_cluster_to_the_slab_eV": 3.95, "distance_to_its_periodic_image_ang": 11.6, "atoms_from_its_middle_ang": ["Zn 1.38 0.10 0.00", "Zn -1.38 -0.10 0.00"], "nearest_slab_atoms_ang": ["Ta 0.40 -1.42 -1.92", "Ta -0.45 1.46 -1.91", "Ta -2.53 -1.38 -2.00", "Ta 2.48 1.43 -2.00", "Ta 3.29 -1.30 -1.91", "Ta -3.32 1.34 -1.90"]}, "heaped": {"shape": "a line", "raised_atoms": 1, "distances_between_neighbours_ang": [2.47], "each_atom's_nearest_in_the_slab_ang": ["Ta 4.64", "Ta 2.68, Ta 2.69, Ta 2.84"], "heights_over_the_clean_slab's_highest_atom_but_H_ang": [4.45, 2.05], "largest_move_of_a_slab_atom_but_H_ang": 0.06, "bader_charge_e": -0.13, "atoms'_Hirshfeld_moments_muB": [0.0, 0.0], "moment_of_the_cell_muB": 0.0, "work_function_eV": 4.42, "binding_within_the_cluster_lifted_off_and_frozen_eV": -0.07, "binding_of_that_frozen_cluster_to_the_slab_eV": 2.7, "distance_to_its_periodic_image_ang": 13.0, "atoms_from_its_middle_ang": ["Zn -0.06 0.28 1.20", "Zn 0.06 -0.28 -1.20"], "nearest_slab_atoms_ang": ["Ta -1.21 -1.47 -3.24", "Ta 0.75 1.32 -3.25", "Ta 1.68 -1.43 -3.22", "Ta -2.10 1.25 -3.21"]}}, "lone_adatom": {"binding_against_the_free_atom_eV": {"r²SCAN+rVV10": 1.97, "RPBE": 1.18, "PBEsol": 1.79}, "in_r²SCAN+rVV10": {"each_atom's_nearest_in_the_slab_ang": ["Ta 2.67, Ta 2.67, Ta 2.83"], "heights_over_the_clean_slab's_highest_atom_but_H_ang": [2.01], "largest_move_of_a_slab_atom_but_H_ang": 0.08, "bader_charge_e": -0.22, "atoms'_Hirshfeld_moments_muB": [0.0], "moment_of_the_cell_muB": 0.0, "work_function_eV": 4.81}}, "free_atom's_unpaired_electrons": {"r²SCAN+rVV10": 0.0, "RPBE": 0.0, "PBEsol": 0.0}, "bulk_metal_cohesive_energy_eV": {"r²SCAN+rVV10": 1.69, "RPBE": 0.74, "PBEsol": 1.58}, "clean_slab_in_r²SCAN+rVV10": {"work_function_eV": 4.99}, "run_times": ["search for a cluster's structures on the learned potential PET-MAD-S v1.6.0, 2 runs (97 to 98 atoms): 119 to 234 s each on 8 vCPUs (AMD EPYC, Intel Xeon).", "search for a cluster's structures on the learned potential PET-OMat-S v1.0.0, 2 runs (97 to 98 atoms): 117 to 157 s each on 8 vCPUs (AMD EPYC, Intel Xeon).", "r²SCAN+rVV10 points of a first look at a cluster (first steps chosen on PET-MAD-S v1.6.0, corrected to them), in the DFT code, 4 runs (97 to 98 atoms): 331 to 723 s each on 8 vCPUs (AMD EPYC, AMD EPYC 9755).", "r²SCAN+rVV10 points of a first look at a cluster (first steps chosen on PET-OMat-S v1.0.0, corrected to them), in the DFT code, 6 runs (97 to 98 atoms): 322 to 1,268 s each on 8 vCPUs (AMD EPYC, AMD EPYC 9755, Intel Xeon).", "r²SCAN+rVV10 points that relax a cluster (first steps chosen on PET-OMat-S v1.0.0, corrected to them), in the DFT code (98 atoms): 218 s on 16 vCPUs (Intel Xeon).", "r²SCAN+rVV10 points that relax a cluster, with the search for lower states (first steps chosen on PET-OMat-S v1.0.0, corrected to them), in the DFT code, 4 runs (97 to 98 atoms): 1,447 to 2,392 s each on 32 vCPUs (AMD EPYC 9755, Intel Xeon).", "r²SCAN+rVV10 points that relax a cluster, with the search for lower states (first steps chosen on PET-MAD-S v1.6.0, corrected to them), in the DFT code, 2 runs (98 atoms): 1,983 to 2,229 s each on 32 vCPUs (AMD EPYC 9755).", "RPBE points that relax a cluster, with the search for lower states (first steps chosen on PET-OMat-S v1.0.0, corrected to them), in the DFT code, 3 runs (97 to 98 atoms): 542 to 806 s each on 32 vCPUs (AMD EPYC 9755, Intel Xeon).", "PBEsol points that relax a cluster, with the search for lower states (first steps chosen on PET-OMat-S v1.0.0, corrected to them), in the DFT code, 3 runs (97 to 98 atoms): 322 to 717 s each on 32 vCPUs (AMD EPYC 9755, Intel Xeon).", "r²SCAN+rVV10 single points of a cluster lifted off its slab, with the search for lower states, in the DFT code, 2 runs (2 atoms): 37 to 42 s each on 8 vCPUs (AMD EPYC 9755).", "r²SCAN+rVV10 relaxation of a bulk metal in the DFT code, 2 runs (1 to 2 atoms): 10 to 12 s each on 8 vCPUs (AMD EPYC).", "r²SCAN+rVV10 relaxation of a clean slab (96 atoms): 1,043 s on 32 vCPUs (AMD EPYC).", "test of whether clusters break a slab's bonds, on the learned potential PET-MAD-S v1.6.0 (100 atoms): 154 s on 4 vCPUs (AMD EPYC).", "test of whether clusters break a slab's bonds, on the learned potential PET-OMat-S v1.0.0 (100 atoms): 111 s on 4 vCPUs (AMD EPYC).", "RPBE relaxation of a bulk metal in the DFT code, 2 runs (1 to 2 atoms): 8 to 9 s each on 8 vCPUs (AMD EPYC).", "RPBE relaxation of a clean slab, 2 runs (96 atoms): 118 to 890 s each on 16 vCPUs (AMD EPYC).", "PBEsol relaxation of a bulk metal in the DFT code, 2 runs (1 to 2 atoms): 8 s each on 8 vCPUs (AMD EPYC).", "PBEsol relaxation of a clean slab, 2 runs (96 atoms): 61 to 796 s each on 16 vCPUs (AMD EPYC).", "r²SCAN+rVV10 single point of a clean slab, with the search for lower states, in the DFT code (96 atoms): 1,718 s on 16 vCPUs (AMD EPYC).", "r²SCAN+rVV10 states of a free atom in the DFT code (1 atoms): 23 s on 8 vCPUs (AMD EPYC).", "RPBE single point of a clean slab, with the search for lower states, in the DFT code (96 atoms): 978 s on 16 vCPUs (AMD EPYC).", "RPBE states of a free atom in the DFT code (1 atoms): 7 s on 8 vCPUs (AMD EPYC).", "PBEsol single point of a clean slab, with the search for lower states, in the DFT code (96 atoms): 1,102 s on 16 vCPUs (AMD EPYC).", "PBEsol states of a free atom in the DFT code (1 atoms): 11 s on 8 vCPUs (AMD EPYC)."]}